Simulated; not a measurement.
{"property": "local vibrational modes of a defect", "host": "diamond", "formula": "C", "defect": "an interstitial C paired with an interstitial H", "symbol": "C_i–H_i", "charge": "+1", "space_group_of_the_host": "Fd-3m", "series": ["Local modes of an interstitial H paired with another defect, in diamond", "Local modes of C_i–H_i in diamond, by charge", "Local modes of C_i–H_i(+1) across hosts"], "method": "Every value is calculated by DFT, and not measured, in the plane-wave PAW program VASP 6.6.1, and is in the meta-GGA r²SCAN unless it's under another method's name. The cell has 96 sites, on the lattice of r²SCAN in our DFT code, with one mean-value k-point, a cutoff of 500 eV and the PAW files C_GW_new and H_GW. Its charge has a uniform background, and its forces no correction for that. Each run began with a rough one in PBEsol, from neutral atoms, whose mismatch in charge can set off a BRMIX warning there. The form and spin that it starts from were the lowest at this charge in HSE06, in a search of many sites, shapes and spins in our DFT code, on an earlier build, in which this charge is stable for some Fermi levels. That leaves out states whose carrier spreads into the host's bands. Such a search misses a lower form in about 4% of cases. r²SCAN relaxed that start, and moved each light atom (H#2 and C#1) by ±0.02 Å along three axes. The other force constants began as the perfect supercell's in r²SCAN, with guessed springs for new bonds. Those that a local mode needs were then calculated, by further moves along it, until at least 95% of it lay along calculated moves. That analysis is by our own code. To compare methods, the screened hybrid HSE06 and the GGAs PBEsol and RPBE were each set to relax the defect in that cell, and to move it there along the highest of those modes, up to three (only the highest of a degenerate set), allowing for a small change in their shape. All keep that one lattice. Each method's own would change its values. A stretch's anharmonic levels solve Schrödinger's equation on r²SCAN's curve along that mode alone. That leaves out its coupling to bends, rotation and the neighbours' own motion, which matters most for H between two atoms or in a strong hydrogen bond. There is no dispersion term, spin–orbit coupling, temperature or zero-point expansion of the lattice.", "lab_check": "For modes of H, r²SCAN passed a check against 43 measured lines, mostly stretches, in Si, Ge, III–V and II–VI compounds and oxides. Taking the anharmonic fundamental where one is given, it was 3.3% off on average and 12% at worst, and its changes between defects in one host were 15% off, with the right sign in all 61 that were over 3%. Ten of those stretches have only a harmonic value, which was 5% too high on average. With the same anharmonic shifts, HSE06 was about 4% off (mostly too high), PBEsol 6% (mostly too low) and RPBE 3%. For modes of heavier atoms, r²SCAN passed a check against 45 measured lines in semiconductors, with none in an oxide. It found no mode for one. Its harmonic values of the rest were 2.0% off on average and 9% at worst, and its changes between defects in one host were 8% off, with the right sign in 269 of the 270 that were over 3%. HSE06 was about 2% off, and PBEsol and RPBE 3 to 4% too low. Over both H and heavier atoms, 45 isotope shifts were 4.6% off. Most of the measured lines were read in abstracts, reviews and tables, and no mode in a gap of the host's bands was among them.", "known_error": "In 95 defects in oxides, nitrides and other crystals with wide gaps, a cell of about twice this size changed local modes by 0.5% on average and 2.6% at most, but for one that relaxed otherwise. A 2×2×2 k-mesh changed those of about 120 defects by 0.2% on average and 3% at most. Harder PAW files at 950 eV changed 115 defects' modes by 0.5% on average and 7% at most. Moving every atom changed three defects' by at most 0.2%. A mode near a band's edge can count as local in one cell and not in another, and one can be missed if it's weakly localised, above all in a gap, or if it lies mostly on a displaced neighbour. Under 1,000 cm⁻¹ HSE06's values, which come from its forces, are now and then rough. ", "definitions": "A local mode here lies outside the perfect crystal's phonon bands (over 1% above their top, or in a gap and 2.5% clear of them), and has at least 30% of its kinetic energy on the light atoms and their neighbours. The defect's other atoms may have modes of their own, which are given apart, and only where they were calculated and lie over 2% above the bands. The point group is that of the atoms within about 3 Å of the defect, to 0.05 Å. Modes that it makes degenerate are given as one, at their mean, since the cell's shape and its k-points can split them, and can lower the point group too. Wavenumbers are harmonic unless they're called anharmonic, and are for each element's commonest isotope. Whether a mode shows in infrared absorption or Raman scattering isn't calculated. A light atom's force constants and own wavenumbers are with every other atom held, along its three principal axes, and aren't lines of a spectrum. Its quartiles are those of the wavenumbers among which its kinetic energy along that axis is shared once all atoms move. Inside the host's bands these are rough, since they rest mostly on the perfect crystal's force constants, and are no sharp lines. A small v is a vacancy.", "structure_in_r²SCAN": {"shape": "One H lies between the sites, with 1 C at 1.01 Å. One C lies 0.69 Å from a 4-fold site of C, with 1 H at 1.01 Å and 3 C at 1.30 to 1.46 Å. Those two atoms are 1.01 Å apart. Of the host's other atoms, these have drawn apart: C–C from 1.54 to 2.22 Å and C–C from 1.54 to 2.18 Å.", "point_group": "Cs", "atoms_Å": {"C#1": "0.000 0.000 0.000", "H#2": "0.711 0.074 -0.714", "C#3": "-0.151 -1.287 0.097", "C#4": "0.797 0.450 1.112", "C#5": "-1.135 0.425 -0.819", "C#6": "0.777 -1.815 -0.834", "C#7": "-1.090 -1.722 1.028"}, "largest_force_left_eV/Å": 0.008}, "electrons_in_r²SCAN": {"net_spin_μB": 0, "least_gap_within_one_spin_at_the_k_point_eV": 1.62, "energies_of_other_net_spins_above_it_unrelaxed_eV": {"2 μB": 1.62}}, "top_of_the_host's_phonon_bands_in_r²SCAN": "1349 cm⁻¹, from the force constants of a perfect cell of 216 sites.", "local_modes": [{"r²SCAN_wavenumber_cm⁻¹": 3797, "degeneracy": 1, "lies": "181% above the host's phonon bands", "motion": "It mainly stretches C#1–H#2.", "shares_of_its_kinetic_energy": {"H#2": 0.94, "C#1": 0.06}, "moves_for_a_longest_of_1": {"C#1": "-0.05 -0.01 0.05", "H#2": "0.70 0.06 -0.71"}, "changes_of_bonds_with_those_moves": {"C#1–H#2": 1.07}, "direction_of_H#2's_move": "4° from a ⟨110⟩ direction", "isotopes_in_r²SCAN": [{"change": "D in place of H at H#2", "wavenumber_cm⁻¹": 2772, "shift_cm⁻¹": -1025.5, "ratio_of_H's_to_D's": 1.37}, {"change": "¹³C in place of ¹²C at C#1", "wavenumber_cm⁻¹": 3788, "shift_cm⁻¹": -8.8}], "anharmonic_in_r²SCAN": {"fundamental_cm⁻¹": 3690, "change_from_the_harmonic_%": -2.8, "first_overtone_cm⁻¹": 7269, "fundamental_with_D_cm⁻¹": 2715, "ratio_of_H's_to_D's": 1.359, "change_in_C#1–H#2_in_Å_and_energy_in_eV": ["-0.248 2.605", "-0.124 0.490", "0.000 0.000", "0.124 0.304", "0.248 0.985", "0.373 1.818"]}, "by_method_cm⁻¹": {"r²SCAN": 3797, "HSE06": 3823, "PBEsol": 3649, "RPBE": 3712}, "methods'_range_as_%_of_their_mean": 4.6}, {"r²SCAN_wavenumber_cm⁻¹": 1887, "degeneracy": 1, "lies": "40% above the host's phonon bands", "shares_of_its_kinetic_energy": {"H#2": 0.4, "C#3": 0.32, "C#1": 0.23}, "moves_for_a_longest_of_1": {"C#1": "0.03 0.22 0.00", "H#2": "0.12 0.98 0.16", "C#3": "-0.09 -0.23 0.07", "C#7": "0.04 0.01 -0.03"}, "changes_of_bonds_with_those_moves": {"C#1–C#3": 0.47, "C#1–C#4": -0.11}, "direction_of_H#2's_move": "11° from a ⟨100⟩ direction", "isotopes_in_r²SCAN": [{"change": "D in place of H at H#2", "wavenumber_cm⁻¹": 1862, "shift_cm⁻¹": -24.3, "ratio_of_H's_to_D's": 1.013}, {"change": "¹³C in place of ¹²C at C#1", "wavenumber_cm⁻¹": 1875, "shift_cm⁻¹": -11.7}, {"change": "¹³C in place of ¹²C at C#3", "wavenumber_cm⁻¹": 1868, "shift_cm⁻¹": -18.6}], "by_method_cm⁻¹": {"r²SCAN": 1887, "HSE06": 1888, "PBEsol": 1841, "RPBE": 1852}, "methods'_range_as_%_of_their_mean": 2.5}, {"r²SCAN_wavenumber_cm⁻¹": 1832, "degeneracy": 1, "lies": "36% above the host's phonon bands", "motion": "H#2 moves across its bond to C#1: a bend, or wag.", "shares_of_its_kinetic_energy": {"H#2": 0.51, "C#1": 0.27, "C#3": 0.2}, "moves_for_a_longest_of_1": {"C#1": "0.03 0.21 -0.01", "H#2": "-0.07 -0.98 -0.21", "C#3": "0.01 -0.18 -0.02"}, "changes_of_bonds_with_those_moves": {"C#1–C#3": 0.39}, "direction_of_H#2's_move": "13° from a ⟨100⟩ direction", "isotopes_in_r²SCAN": [{"change": "D in place of H at H#2", "no_value": "It then mixes with other modes, or no longer counts as local."}, {"change": "¹³C in place of ¹²C at C#1", "wavenumber_cm⁻¹": 1807, "shift_cm⁻¹": -24.2}, {"change": "¹³C in place of ¹²C at C#3", "wavenumber_cm⁻¹": 1813, "shift_cm⁻¹": -18.4}], "by_method_cm⁻¹": {"r²SCAN": 1832, "HSE06": 1838, "PBEsol": 1768, "RPBE": 1786}, "methods'_range_as_%_of_their_mean": 3.9}, {"r²SCAN_wavenumber_cm⁻¹": 1741, "degeneracy": 1, "lies": "29% above the host's phonon bands", "motion": "H#2 moves across its bond to C#1: a bend, or wag.", "shares_of_its_kinetic_energy": {"H#2": 0.89, "C#5": 0.03, "C#4": 0.02}, "moves_for_a_longest_of_1": {"H#2": "0.71 -0.19 0.68", "C#5": "-0.05 0.01 0.01"}, "direction_of_H#2's_move": "11° from a ⟨110⟩ direction", "isotopes_in_r²SCAN": [{"change": "D in place of H at H#2", "no_value": "It then mixes with other modes, or no longer counts as local."}]}, {"r²SCAN_wavenumber_cm⁻¹": 1532, "degeneracy": 1, "lies": "14% above the host's phonon bands", "motion": "It's mostly a motion of other atoms, with under a tenth of its kinetic energy on H#2 and C#1.", "shares_of_its_kinetic_energy": {"C#3": 0.43, "C#7": 0.31, "C#6": 0.13, "H#2": 0.04, "C#1": 0.02}, "moves_for_a_longest_of_1": {"C#1": "-0.02 -0.18 -0.09", "H#2": "0.13 -0.99 0.06", "C#3": "-0.66 0.13 0.66", "C#4": "0.01 0.02 0.10", "C#6": "0.34 -0.11 -0.37", "C#7": "0.57 0.15 -0.53"}, "changes_of_bonds_with_those_moves": {"C#1–C#3": -0.17, "C#1–C#4": 0.22}, "isotopes_in_r²SCAN": [{"change": "D in place of H at H#2", "no_value": "It then mixes with other modes, or no longer counts as local."}]}, {"r²SCAN_wavenumber_cm⁻¹": 1426, "degeneracy": 1, "lies": "6% above the host's phonon bands", "motion": "C#1 moves to and fro between C#4 and C#5, lengthening one distance as it shortens the other: an asymmetric stretch.", "shares_of_its_kinetic_energy": {"C#4": 0.39, "C#1": 0.32, "C#5": 0.09, "H#2": 0.03}, "moves_for_a_longest_of_1": {"C#1": "-0.56 -0.04 -0.71", "H#2": "0.65 0.13 0.57", "C#3": "0.01 -0.16 -0.08", "C#4": "0.24 0.52 0.82", "C#5": "0.39 -0.19 0.18", "C#6": "-0.20 0.07 -0.03"}, "changes_of_bonds_with_those_moves": {"C#1–C#4": 1.8, "C#1–C#5": -1.28}, "direction_of_C#1's_move": "7° from a ⟨110⟩ direction", "isotopes_in_r²SCAN": [{"change": "D in place of H at H#2", "no_value": "It then mixes with other modes, or no longer counts as local."}, {"change": "¹³C in place of ¹²C at C#1", "wavenumber_cm⁻¹": 1410, "shift_cm⁻¹": -15.9}, {"change": "¹³C in place of ¹²C at C#4", "wavenumber_cm⁻¹": 1406, "shift_cm⁻¹": -19.4}]}], "modes_above_the_bands_on_the_defect's_other_atoms": [{"r²SCAN_wavenumber_cm⁻¹": 1385, "atom_with_the_largest_share": "C (14%), 1.5 Å from the nearest light atom, with C at 1.46 Å, C at 1.48 Å, C at 1.53 Å and C at 1.57 Å"}], "light_atoms_in_r²SCAN": [{"atom": "H#2", "neighbours_Å": {"C#1": 1.01}, "principal_axes": [{"axis": "-0.70 -0.06 0.71", "force_constant_eV/Å²": 50.3, "own_wavenumber_cm⁻¹": 3685, "quartiles_cm⁻¹": [3800, 3800, 3800]}, {"axis": "0.10 0.98 0.18", "force_constant_eV/Å²": 12.1, "own_wavenumber_cm⁻¹": 1806, "quartiles_cm⁻¹": [1830, 1830, 1890]}, {"axis": "-0.70 0.20 -0.68", "force_constant_eV/Å²": 10.5, "own_wavenumber_cm⁻¹": 1686, "quartiles_cm⁻¹": [1740, 1740, 1740]}], "harmonic_zero_point_energy_saved_by_D_meV": 128}, {"atom": "C#1", "neighbours_Å": {"H#2": 1.01, "C#3": 1.299, "C#4": 1.44, "C#5": 1.462}, "principal_axes": [{"axis": "0.25 0.96 -0.13", "force_constant_eV/Å²": 95.9, "own_wavenumber_cm⁻¹": 1474, "quartiles_cm⁻¹": [720, 1530, 1830]}, {"axis": "0.61 -0.26 -0.75", "force_constant_eV/Å²": 69.5, "own_wavenumber_cm⁻¹": 1255, "quartiles_cm⁻¹": [720, 880, 1090]}, {"axis": "0.75 -0.11 0.65", "force_constant_eV/Å²": 50.3, "own_wavenumber_cm⁻¹": 1068, "quartiles_cm⁻¹": [560, 1090, 1430]}]}], "bonds_by_method_Å": {"C#1–H#2": {"r²SCAN": 1.01, "HSE06": 1.013, "PBEsol": 1.028, "RPBE": 1.02}}, "host_crystal": {"primitive_cell_Å": ["0.0000 1.7799 -1.7799", "-1.7799 -1.7799 0.0000", "0.0000 1.7799 1.7799"], "supercell_matrices": {"96 sites": [[2, 4, 4], [0, 4, 1], [-2, 0, 3]]}}, "run_times": ["r²SCAN relaxation, force constants and local modes, in VASP, in the small cell (98 atoms): 2,410 s on 16 vCPUs (Intel Xeon).", "HSE06 relaxation and displacements, in VASP, in the small cell (98 atoms): 2,045 s on 16 vCPUs (AMD EPYC).", "PBEsol relaxation and displacements, in VASP, in the small cell (98 atoms): 445 s on 16 vCPUs (AMD EPYC).", "RPBE relaxation and displacements, in VASP, in the small cell (98 atoms): 354 s on 16 vCPUs (AMD EPYC).", "r²SCAN single point at another spin, in VASP, in the small cell (98 atoms): 75 s on 16 vCPUs (AMD EPYC)."]}